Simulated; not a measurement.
{"formula": "SrCu4S3", "space_group": "Cmcm", "property": "orbital make-up of the electronic states", "method": {"name": "r²SCAN, with Löwdin's projections of the states", "program": "our DFT code", "known_error": "In our tests on 61 crystals, our DFT code and VASP agreed within 0.05 eV on a centre and 1 point on a share nine times in ten, but another choice of orbitals often changes a share by 10 to 60% of itself, and typically moves a centre by 0.1 eV, or by 0.3 for an early metal's d and 0.7 for a metal's p."}, "notes": ["Our DFT code projects the states on free atoms' orbitals, made orthogonal by Löwdin's method, and our own script averages over energy, so counts and shares are approximate.", "A shell's centre is the mean energy of the middle 80% of its filled states, over all its element's atoms, and its marks are the means around their 10% and 90% points. Its count includes its share of the bonds, so a formally empty shell has one too.", "Energies are from the valence-band top, and states are counted down to −12 eV, or −17 for S 3p. A shell may have gaps between its marks, so its centre is a mean and needn't be a level. Weight in a distant band can pull a mark far out, and the centre too.", "The shares of the highest filled and the lowest empty state are means over any states that are degenerate with them. Those within 0.3 eV can differ, since a flatter band nearby can outweigh that state.", "The empty d shell of Sr is projected on for the shares, and not for the counts.", "The d shell of Sr is wide enough to take in part of the neighbours' states, so its weight in the filled states can be too high.", "The remaining notes are on the crystal's structure and ground state.", "r²SCAN puts Cu's and Ag's filled d levels too high, so such a compound's gap is typically 0.6 to 1.1 eV too narrow, and can close."], "caution": "Some of these results are doubtful; see the notes after them.", "values": {"filled_shells": {"Cu 3d": {"electrons_per_atom": 9.8, "centre_eV": -2.73, "lower_mark_eV": -4.5, "upper_mark_eV": -1.4}, "S 3p": {"electrons_per_atom": 5.1, "centre_eV": -4.17, "lower_mark_eV": -6.4, "upper_mark_eV": -1.0}}, "shares_within_0.3_eV_of_the_valence_band_top_percent": {"S 3p": 49, "Cu 3d": 47, "Sr 4d": 1, "the rest": 3}, "shares_within_0.3_eV_of_the_conduction_band_bottom_percent": {"Sr 4d": 29, "S 3p": 19, "Cu 3d": 9, "the rest": 43}, "shares_of_the_highest_filled_state_percent": {"S 3p": 55, "Cu 3d": 44, "the rest": 1}, "shares_of_the_lowest_empty_state_percent": {"Sr 4d": 35, "S 3p": 14, "Cu 3d": 6, "the rest": 45}}, "structure": {"cell": {"a": 3.881, "b": 14.119, "c": 9.963}, "sites": [["Sr", "4c", 0, 0.2443, 0.25], ["Cu", "8f", 0, 0.0018, 0.6263], ["Cu", "8f", 0, 0.4055, 0.5168], ["S", "4c", 0, 0.5666, 0.25], ["S", "8f", 0, 0.1549, 0.5595]], "relaxed_in": "r²SCAN", "starting_structure": "a guess, made by putting other elements into another crystal's structure, and relaxing or resizing it with learned potentials"}, "ground_state": {"method": "r²SCAN", "program": "our DFT code", "energy_above_hull_meV_per_atom": 32, "magnetic_order": "none"}, "notes_on_the_results": {"notes": ["The rest of the states lies in shells that aren't named, such as most elements' outer s, or in no orbital, as between the atoms. At the conduction-band bottom it is so large that the named shells are a poor description. Most metals' empty p shells aren't projected on, so their neighbours' counts and shares take in part of that weight."]}, "run_times": {"this_property": ["Our DFT code, r²SCAN single point with density of states, 2 runs (16 atoms, 192 k-points, 1,350-point k-mesh for the density of states): 49 to 60 s each on 16 vCPUs (AMD EPYC).", "Of these, the runs added for the analysis of the shells (methods run: r²SCAN) used 16 vCPU-minutes.", "Of these, the runs added for the analysis of the band edges (methods run: r²SCAN) used 13 vCPU-minutes.", "A calculation may also rest on runs that weren't added for it."]}}